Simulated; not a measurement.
{"material": "P-4m2 Si₃Ge(210) [diamond structure (310)] on C2/c CaAl₄O₇(100)", "family": "junctions of semiconductors and insulators", "design": {"substrate": "CaAl4O7", "film": "Si3Ge", "fit": 1}, "method": "One abrupt interface between two stoichiometric slabs in vacuum, at 0 K, with the film strained to the substrate. Indices are on the axes of each space group's standard setting. Each crystal was relaxed beforehand in r²SCAN+rVV10 in VASP. The learned potential PET-MAD ranked its faces and endings, and with D3 chose the arrangement, and but for magnetic metals and some other magnets set the film's thinning and inner displacements and each slab's far face, which DFT holds as they are. r²SCAN+rVV10 in our DFT code (PAW, 480 eV, dipole correction) relaxed up to 6 Å on each side of the interface, and the same atoms of each slab alone, for up to three pairs of endings. The values are those of the pair with the highest work of separation less the cost of its two cuts, which is the potential's less what the bare slabs gain in DFT. Band edges are those of the unstrained bulk crystals in HSE06, plus any spin–orbit shift from r²SCAN in VASP, lined up by the atoms' potentials in each slab's middle, and followed to the interface along any field there.", "check_against_measurements": {"summary": "The valence offsets were compared with published measurements on 103 pairs, whatever face was measured, and the conduction offsets on 40, many of them derived from measured gaps. They were 0.91 and 0.93 eV off (root mean square). Half of the valence offsets were within 0.38 eV, but 19 missed by over 1 eV, and the worst by 3.9 eV. Sorted afterwards, those with a face that is said to be made neutral by a partly filled plane, or with a warning of a field, did no better than predicting no change, and those with a gap of over 6 eV were about 1.2 eV off. The work and the dipole are unchecked. About a fifth of the library was added after this comparison: most of its magnets, ordered alloys and semimetals, every crystal of over 24 atoms, and those with Pr, Nd or a noble gas.", "properties": {"valence offset": {"bar": "missed, with a mean error in a change of 0.92 eV, against a bar of 0.35 and 1.76 for predicting no change", "least_change_taken_as_resolved": "0.95 eV"}, "conduction offset": {"bar": "missed, with a mean error in a change of 0.70 eV, against a bar of 0.35 and 1.42 for predicting no change", "least_change_taken_as_resolved": "0.95 eV"}}}, "warnings": ["Under this face, Si₃Ge's ordered cell has planes with unlike shares of Si and Ge, where a random alloy's are alike. So its bare levels and the values belong to this ordering and ending, and needn't be the alloy's.", "Si₃Ge is a small ordered cell, which stands for a crystal whose mixed atoms are usually disordered. Its gap and band edges may differ from a random one's by a few tenths of an eV.", "Nothing tests how far the two crystals would react in time, or whether this interface could be grown. Other faces, endings or oxygen contents can give very different values."], "caution": "Some of these results are doubtful; see the notes after them.", "substrate": {"formula": "CaAl4O7", "space_group": "C2/c", "lattice_lengths_A": [12.825, 8.862, 5.441], "face": "(100)", "cells_in_the_ending": 1, "outer_planes_before_relaxing": "CaO, Al₂O₄ at 1.4 Å, Al₂ at 2.0 Å, O₂ at 2.4 Å (the cut goes through a plane of Ca₂O₂, and leaves it partly filled, with CaO)", "on_the_relaxed_bare_face": "each element's outermost atom lies at a depth of 0.0 Å for O, 0.4 Å for Ca and 1.1 Å for Al", "hse06_gap_eV": 5.88, "r2scan_rvv10_gap_without_spin_orbit_coupling_eV": 4.73, "spin_orbit_coupling_included": false, "bare_ionisation_energy_eV": 6.98, "bare_electron_affinity_eV": 1.11}, "film": {"formula": "Si3Ge", "space_group": "P-4m2", "lattice_lengths_A": [3.868, 3.868, 5.496], "face": "(210)", "cells_in_the_ending": 1, "outer_planes_before_relaxing": "Si, SiGe at 0.9 Å, Si₂ at 1.7 Å, SiGe at 2.6 Å (the cut goes through a plane of Si₂, and leaves it partly filled, with Si)", "on_the_relaxed_bare_face": "each element's outermost atom lies at a depth of 0.0 Å for Ge and 0.2 Å for Si", "note": "The lattice lengths are the unstrained crystal's, and the bare levels the strained film's.", "hse06_gap_eV": 0.82, "r2scan_rvv10_gap_without_spin_orbit_coupling_eV": 0.47, "spin_orbit_coupling_included": true, "bare_ionisation_energy_eV": 5.3, "bare_electron_affinity_eV": 4.47}, "fit": "1 cell of Si₃Ge(210) on 1 of CaAl₄O₇(100), with [001] along [001], in 48.2 Å² and 130 atoms; the film is strained by +2.5% and −1.0% in the plane and −0.4% along its normal", "values": {"valence_offset_eV": 3.46, "conduction_offset_eV": -1.59, "work_of_separation_J_per_m2": 1.41, "shortest_distance_across_A": 1.69, "interface_dipole_eV": 1.78, "alignment": "straddling (type I), with the lower conduction edge in Si₃Ge and the higher valence edge in Si₃Ge"}, "standard_errors": {}, "definitions": {"valence_offset_eV": "The film's valence edge less the substrate's.", "conduction_offset_eV": "The film's conduction edge less the substrate's.", "work_of_separation_J_per_m2": "The energy to part the interface into two relaxed slabs, with the film still strained.", "shortest_distance_across_A": "The shortest distance between an atom of the substrate and one of the film.", "interface_dipole_eV": "How far joining raises the film's levels against the substrate's, from where a common vacuum level puts them."}, "search": ["the learned potential PET-MAD, with D3's dispersion, relaxed 32 placings, and has a work of separation of 1.42 J/m² for this one", "CaAl₄O₇ ends, before relaxing and in one cell of its face, in CaO, Al₂O₄ at 1.4 Å, Al₂ at 2.0 Å, O₂ at 2.4 Å (the cut goes through a plane of Ca₂O₂, and leaves it partly filled, with CaO)", "Si₃Ge ends, before relaxing and in one cell of its face, in Si, SiGe at 0.9 Å, Si₂ at 1.7 Å, SiGe at 2.6 Å (the cut goes through a plane of Si₂, and leaves it partly filled, with Si)", "Si₃Ge's indices are on its ordered cell's axes, and its (210) is the (310) face of its parent diamond structure", "the far face of Si₃Ge, away from the interface, is capped with hydrogen, which the count of atoms includes"], "other_endings": [], "bonding": "shortest distance across 1.69 Å (Si–O, the film's atom first); contacts within 1.17 times their covalent radii and 0.7 Å of both atoms' shortest: Si–O 2.1 per nm² at 1.69 Å, Ge–O 2.1 per nm² at 2.15 Å, Si–Al 2.1 per nm² at 2.58 Å, Si–Ca 2.1 per nm² at 3.09 Å, Ge–Ca 2.1 per nm² at 3.34 Å", "structure": {"cell_A": [[5.441, 0.0, 0.0], [0.0, 8.862, 0.0], [0.0, 0.0, 56.0]], "symbols": "Ca O O O O O Al Al Al Al O O O O Al Al Al Al O O O O Ca Ca O O O O O O Al Al Al Al O O O O Al Al Al Al O O O O Ca Ca O O O O O O Al Al Al Al O O O O Al Al Al Al O O O O Ca O Si Ge Si Si Si Ge Si Si Si Ge Si Si Si Ge Si Si Si Ge Si Si Si Ge Si Si Si Ge Si Si Si Ge Si Si Si Ge Si Si Si Ge Si Si Si Ge Si Si Si Ge Si Si Si Ge Si Si H H H H H H", "substrate_atoms": 72, "positions_from_the_learned_potential_A": [[4.06, 6.54, 7.6], [3.19, 8.64, 7.19], [0.12, 5.06, 8.24], [3.0, 4.48, 8.01], [2.23, 6.87, 8.88], [4.98, 2.26, 8.07], [1.89, 8.49, 8.45], [4.22, 0.77, 8.26], [1.7, 5.21, 8.86], [4.45, 3.76, 8.66], [0.09, 8.49, 8.91], [2.78, 0.88, 9.34], [1.53, 4.71, 10.55], [4.25, 3.86, 10.5], [0.11, 8.08, 10.79], [2.83, 0.8, 11.08], [5.41, 4.89, 11.4], [2.74, 3.84, 11.48], [4.89, 6.55, 11.3], [2.26, 2.24, 11.8], [1.69, 8.39, 11.48], [4.46, 0.39, 11.51], [0.4, 1.71, 12.93], [3.12, 7.16, 12.93], [0.4, 4.14, 12.93], [3.12, 4.72, 12.93], [1.82, 0.47, 14.34], [4.54, 8.4, 14.34], [4.12, 2.26, 14.39], [1.4, 6.6, 14.39], [3.6, 3.91, 14.41], [0.88, 4.95, 14.41], [3.44, 0.77, 14.94], [0.72, 8.1, 14.94], [2.04, 3.93, 15.3], [4.76, 4.94, 15.3], [3.33, 0.5, 16.71], [0.61, 8.36, 16.71], [1.93, 3.66, 17.07], [4.65, 5.2, 17.07], [1.76, 0.52, 17.6], [4.48, 8.34, 17.6], [1.25, 2.17, 17.61], [3.97, 6.69, 17.61], [3.54, 3.96, 17.66], [0.82, 4.9, 17.66], [2.24, 6.14, 19.08], [4.96, 2.73, 19.08], [2.24, 8.57, 19.08], [4.96, 0.29, 19.08], [3.68, 4.9, 20.41], [0.95, 3.99, 20.42], [0.51, 6.72, 20.57], [3.24, 2.17, 20.48], [0.02, 8.37, 20.58], [2.75, 0.52, 20.54], [5.27, 5.2, 21.02], [2.56, 3.67, 20.97], [3.9, 8.44, 21.54], [1.22, 0.49, 21.5], [5.15, 4.84, 22.78], [2.46, 3.93, 22.71], [3.83, 8.05, 23.3], [1.06, 0.73, 23.28], [3.62, 4.83, 23.7], [0.92, 3.84, 23.59], [3.2, 6.51, 23.77], [0.5, 2.23, 23.81], [0.03, 8.28, 23.76], [2.59, 0.24, 24.14], [1.37, 7.11, 25.09], [1.37, 4.86, 24.96], [5.29, 5.41, 47.76], [2.71, 2.58, 46.92], [1.42, 6.9, 46.87], [0.14, 8.62, 45.95], [4.18, 4.24, 46.04], [2.8, 5.99, 45.16], [1.41, 1.59, 45.18], [0.08, 3.34, 44.32], [4.18, 7.76, 44.29], [2.81, 0.68, 43.45], [1.39, 5.11, 43.44], [0.08, 6.87, 42.57], [4.19, 2.45, 42.59], [2.8, 4.21, 41.72], [1.4, 8.64, 41.72], [0.08, 1.55, 40.86], [4.17, 5.99, 40.86], [2.8, 7.76, 40.0], [1.4, 3.33, 40.0], [0.08, 5.1, 39.14], [4.17, 0.67, 39.14], [2.8, 2.44, 38.28], [1.4, 6.87, 38.28], [0.08, 8.64, 37.42], [4.17, 4.21, 37.42], [2.8, 5.98, 36.55], [1.4, 1.55, 36.56], [0.08, 3.33, 35.69], [4.17, 7.76, 35.69], [2.8, 0.67, 34.83], [1.4, 5.1, 34.83], [0.08, 6.87, 33.97], [4.17, 2.44, 33.97], [2.8, 4.21, 33.11], [1.4, 8.64, 33.11], [0.08, 1.55, 32.25], [4.17, 5.99, 32.25], [2.8, 7.76, 31.39], [1.4, 3.33, 31.39], [0.1, 5.11, 30.59], [4.18, 0.68, 30.51], [2.76, 2.42, 29.6], [1.39, 6.85, 29.65], [0.03, 8.57, 28.79], [4.18, 4.28, 28.9], [2.85, 6.07, 27.89], [1.38, 1.38, 27.84], [0.07, 3.25, 27.31], [4.39, 7.72, 26.89], [3.12, 0.88, 26.06], [1.94, 4.33, 26.46], [3.85, 3.18, 25.68], [4.24, 6.24, 48.42], [0.41, 4.53, 48.81], [3.47, 1.54, 47.73], [1.76, 3.24, 47.9], [2.28, 7.46, 47.95], [4.72, 0.21, 47.08]], "relaxed_positions_A": [[4.06, 6.54, 7.6], [3.19, 8.64, 7.19], [0.12, 5.06, 8.24], [3.0, 4.48, 8.01], [2.23, 6.87, 8.88], [4.98, 2.26, 8.07], [1.89, 8.49, 8.45], [4.22, 0.77, 8.26], [1.7, 5.21, 8.86], [4.45, 3.76, 8.66], [0.09, 8.49, 8.91], [2.78, 0.88, 9.34], [1.53, 4.71, 10.55], [4.25, 3.86, 10.5], [0.11, 8.08, 10.79], [2.83, 0.8, 11.08], [5.41, 4.89, 11.4], [2.74, 3.84, 11.48], [4.89, 6.55, 11.3], [2.26, 2.24, 11.8], [1.69, 8.39, 11.48], [4.46, 0.39, 11.51], [0.4, 1.71, 12.93], [3.12, 7.16, 12.93], [0.4, 4.14, 12.93], [3.12, 4.72, 12.93], [1.82, 0.47, 14.34], [4.54, 8.4, 14.34], [4.12, 2.26, 14.39], [1.4, 6.6, 14.39], [3.6, 3.91, 14.41], [0.88, 4.95, 14.41], [3.44, 0.77, 14.94], [0.72, 8.1, 14.94], [2.04, 3.93, 15.3], [4.76, 4.94, 15.3], [3.33, 0.5, 16.71], [0.61, 8.36, 16.71], [1.93, 3.66, 17.07], [4.65, 5.2, 17.07], [1.76, 0.52, 17.6], [4.48, 8.34, 17.6], [1.25, 2.17, 17.61], [3.97, 6.69, 17.61], [3.54, 3.96, 17.66], [0.82, 4.9, 17.66], [2.24, 6.14, 19.08], [4.96, 2.73, 19.08], [2.24, 8.57, 19.08], [4.96, 0.29, 19.08], [3.68, 4.9, 20.4], [0.95, 3.99, 20.39], [0.51, 6.72, 20.54], [3.23, 2.17, 20.47], [0.01, 8.37, 20.59], [2.74, 0.52, 20.55], [5.28, 5.2, 21.02], [2.56, 3.67, 20.97], [3.88, 8.43, 21.53], [1.21, 0.49, 21.5], [5.16, 4.83, 22.76], [2.45, 3.93, 22.71], [3.82, 8.04, 23.3], [1.06, 0.71, 23.28], [3.63, 4.82, 23.69], [0.92, 3.84, 23.59], [3.19, 6.49, 23.75], [0.51, 2.22, 23.8], [0.02, 8.26, 23.74], [2.58, 0.22, 24.13], [1.37, 7.11, 25.08], [1.32, 4.86, 24.98], [5.26, 5.42, 47.77], [2.69, 2.59, 46.93], [1.4, 6.92, 46.88], [0.12, 8.64, 45.97], [4.16, 4.25, 46.06], [2.78, 6.0, 45.17], [1.39, 1.6, 45.2], [0.06, 3.36, 44.34], [4.16, 7.77, 44.3], [2.78, 0.7, 43.47], [1.37, 5.13, 43.46], [0.05, 6.89, 42.59], [4.16, 2.46, 42.61], [2.78, 4.23, 41.74], [1.38, 8.66, 41.74], [0.06, 1.57, 40.88], [4.15, 6.0, 40.88], [2.78, 7.77, 40.02], [1.38, 3.34, 40.02], [0.06, 5.11, 39.16], [4.15, 0.68, 39.16], [2.78, 2.46, 38.29], [1.38, 6.89, 38.29], [0.06, 8.66, 37.43], [4.15, 4.23, 37.43], [2.78, 6.0, 36.57], [1.38, 1.57, 36.57], [0.06, 3.34, 35.71], [4.15, 7.77, 35.71], [2.78, 0.68, 34.85], [1.38, 5.11, 34.85], [0.06, 6.89, 33.99], [4.15, 2.46, 33.99], [2.78, 4.23, 33.13], [1.38, 8.66, 33.13], [0.06, 1.57, 32.26], [4.15, 6.0, 32.26], [2.78, 7.77, 31.4], [1.38, 3.34, 31.4], [0.08, 5.13, 30.6], [4.16, 0.69, 30.53], [2.75, 2.44, 29.62], [1.38, 6.86, 29.66], [0.0, 8.58, 28.8], [4.16, 4.29, 28.92], [2.84, 6.08, 27.9], [1.35, 1.39, 27.86], [0.05, 3.26, 27.32], [4.37, 7.72, 26.87], [3.1, 0.9, 26.1], [1.92, 4.35, 26.47], [3.83, 3.19, 25.68], [4.22, 6.25, 48.44], [0.38, 4.54, 48.83], [3.44, 1.55, 47.75], [1.74, 3.26, 47.92], [2.26, 7.48, 47.96], [4.7, 0.23, 47.1]], "largest_force_eV_per_A": 0.055}, "notes_on_the_results": {"warnings": ["CaAl₄O₇'s bare levels, and so the dipole, are those of its partly filled plane, and may be far from a real surface's. So may the line-up, where the crystals hardly bond.", "Si₃Ge's bare levels, and so the dipole, are those of its partly filled plane, and may be far from a real surface's. So may the line-up, where the crystals hardly bond.", "Alone, the slab of Si₃Ge has rearranged, moving an atom of Si by 1.2 Å. Its bare levels are that slab's, and the work is measured against it."]}, "run_times": ["structure search with the learned potential PET-MAD and D3 (130 atoms): 438 s on 16 vCPUs (AMD EPYC).", "r²SCAN+rVV10 potentials and edges of a bulk crystal in our DFT code, 2 runs (4 to 24 atoms): 4 to 5 s each on 16 vCPUs (AMD EPYC).", "HSE06 band edges of a bulk crystal in our DFT code, 2 runs (4 to 24 atoms): 7 to 12 s each on 16 vCPUs (AMD EPYC).", "r²SCAN+rVV10 relaxation of a slab in our DFT code, 3 runs (58 to 130 atoms): 62 to 270 s each on 16 vCPUs (Intel Xeon).", "r²SCAN+rVV10 single point of a slab in our DFT code, 3 runs (58 to 130 atoms): 29 to 159 s each on 16 vCPUs (AMD EPYC, Intel Xeon)."]}